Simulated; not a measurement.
{"series": "Pairs of a vacancy of Si with a defect on a site of C in 3C-SiC, at the charge 0", "what_changes": "the partner", "about": "These values are gathered from the members' own records, and the series may have further members that aren't given here. A pair of members is compared in the methods that have both. The methods disagree on it if two put it in opposite orders, each by more than any stated margin, and it's otherwise too close to tell if one is within that margin. Signs are counted likewise. A percentage is null where the mean size is within the margin. Agreement between methods doesn't show that they're right.", "quantities": [{"quantity": "the relaxation volume, in Å³", "methods_and_checks": ["Plane-wave PAW DFT, from supercells' stresses, with each method on its own lattice. Against measurements, and as a share of their mean size, HSE06 missed the volumes of 12 dopants in Si, Ge, GaAs and diamond by 20% on average, the pressure shifts of 16 levels in Si, Ge, GaAs and InP by 19%, and the traceless dipoles of 6 defects in Si and diamond by 26%, with every clear sign right. Most of those levels' shifts are largely the band's own. No other host was checked, and so no oxide or nitride."], "members": [{"member": "N on a site of C", "HSE06": 0.8, "DD-r²SCAN": 0.7, "r²SCAN": 0.5}, {"member": "O on a site of C", "HSE06": -1.1, "DD-r²SCAN": -1.2, "r²SCAN": -1.1}, {"member": "a vacancy of C", "HSE06": -1.5, "DD-r²SCAN": -1.3, "r²SCAN": -1.1}], "agreement": {"margin": 0.7, "all methods": {"on_each_member's_sign": {"agree": 2, "disagree": 0, "too_close_to_tell": 1}, "on_each_pair's_order": {"agree": 2, "disagree": 0, "too_close_to_tell": 1}}, "DD-r²SCAN against HSE06": {"on_each_member's_sign": {"agree": 2, "disagree": 0, "too_close_to_tell": 1}, "on_each_pair's_order": {"agree": 2, "disagree": 0, "too_close_to_tell": 1}, "mean_difference": 0.0, "mean_absolute_difference_as_percent_of_the_mean_size": 11.8, "mean_absolute_difference_in_changes_between_members_as_percent_of_their_mean_size": 13.0}, "r²SCAN against HSE06": {"on_each_member's_sign": {"agree": 2, "disagree": 0, "too_close_to_tell": 1}, "on_each_pair's_order": {"agree": 2, "disagree": 0, "too_close_to_tell": 1}, "mean_difference": 0.0333, "mean_absolute_difference_as_percent_of_the_mean_size": 20.6, "mean_absolute_difference_in_changes_between_members_as_percent_of_their_mean_size": 30.4}}}]}